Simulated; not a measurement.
{"subject": "Diffusion of C along the Σ5 (310)[001] symmetric tilt boundary of W (bcc)", "series": ["Solutes and the host's own atoms diffusing along the Σ5 (310)[001] symmetric tilt boundary of W (bcc), in which the moving element changes", "Diffusion of C along grain boundaries of W (bcc), in which the boundary changes", "Diffusion of C along the Σ5 (310)[001] symmetric tilt boundary of metals, in which the host changes"], "method": "Plane-wave PAW r²SCAN, at a cutoff of 390 eV, with no spin–orbit coupling, zero-point energy, tunnelling or entropy. The periodic cell has 130 sites and one defect, 9.4 Å from its images. Its size is fixed, as are the atoms at its second boundary, 13.3 Å away. The perfect crystal's cell has 128 sites, and meshes that are about as dense. A learned potential proposed the defect's forms and the hops between them, some of several atoms at once, within about 4.5 Å of the boundary. An optimiser of ours then relaxed on r²SCAN's forces the forms that might be lowest, and the forms and saddles of the lowest routes, aiming at 0.03 eV/Å, on 5 k-points and with a Gaussian smearing of 0.25 eV. Those runs had no spin. Hops in which atoms pass from site to site in a ring round the cell were left out. Each relaxed hop was traced from end to end, in steps that move no atom by more than about 1 Å, so a short one may have no points but its ends and its top. No frequencies were calculated. Each energy is a single point on 26 k-points, with a search for lower electronic states, extrapolated from a smearing of 0.15 eV. There the program solves a few k-points and interpolates to the rest, and the search's trials take a coarser mesh. The other methods are such single points on r²SCAN's deciding structures, on 26 k-points, scaled to their own volume of W: PBEsol (390 eV, lengths × 0.9952) and RPBE (390 eV, lengths × 1.0091). Lengths, charges and moments are r²SCAN's. A route is a chain of hops that carries C on without end, at least partly along the named direction, and its migration barrier is its highest point over that defect's lowest form. Each activation energy counts from the lowest state in its own cell, so where the boundary binds the mover it can have a higher one than the crystal and still carry more. An activation energy adds the cost of forming that defect from the lowest state of C in the same cell, with the host's atoms taken from or given to the perfect crystal. C was made to travel only as an interstitial.", "known_errors": "In random cases without a gap, a second search, twice as hard and on another potential, changed the easiest direction's value by 0.03 eV on average (2% of the mean value), and by over 0.1 eV in 4 of 32, and the other direction's by 0.02 eV on average (1% of the mean value), and by over 0.1 eV in 3 of 32. In tests, mostly of metals' grain boundaries, a new search in a cell of about twice the area changed the easiest direction's value by 0.15 eV on average (8% of the mean value), and by over 0.1 eV in 7 of 12, and the other direction's by 0.13 eV on average (6% of the mean value), and by over 0.1 eV in 3 of 11. One ordered boundary or interface at 0 K isn't a real one, which is more disordered and has many routes.", "lab_check": "This sort missed its lab check, of activation energies in metals. Differences between guests in one metal were off by 0.41 eV, or 148% of their measured size. Differences between metals' self-diffusion were off by 0.50 eV, or 54% of their measured size. Most guests' measurements are of the triple product, which includes segregation, and were compared with the route's top over the guest in the perfect crystal. The median of three of our higher-energy boundaries stood for a polycrystal. Each was taken in its easiest direction, though a real polycrystal needs the harder ones too.", "clean_boundary": {"method": "r²SCAN", "crystal": "bcc", "sigma": 5, "disorientation_deg": 36.87, "energy_J_m2": 2.387, "excess_volume_A": 0.31, "work_of_separation_J_m2": 5.77, "roomiest_hole_radius_A": 2.23, "roomiest_hole_radius_in_the_bulk_A": 1.77, "repeat_in_coincidence_cells": 1, "found_by": "A search of 2,115 trials on interatomic potentials, ranked by the learned PET-MAD, varied the grains' slide, the boundary's number of atoms and its repeat, at the crystal's composition. r²SCAN relaxed the lowest candidates, and this is the lowest of those that ended soundly, or the simplest that ties with it."}, "in_the_perfect_crystal": [{"defect": "C on a site", "searched": {"PET-MAD": {"starts": 5, "forms": 1}, "r²SCAN": {"forms": 1}}, "forms": [{"form": "A", "C": {"neighbours_A": {"W": [2.12, 2.14, 2.14, 2.14, 2.14]}, "next_atom_beyond_those_A": 3.44, "Voronoi_volume_A3": 13.2, "from_the_nearest_W_site_A": 1.32, "Bader_charge_e": -1.48}, "over_the_lowest_form_eV": {"r²SCAN": 0.0}}], "lowest_form_over_the_lowest_state_of_C_here_eV": {"r²SCAN": 1.44, "PBEsol": 1.27, "RPBE": 1.24}}, {"defect": "C as an interstitial", "searched": {"PET-MAD": {"starts": 18, "forms": 1, "paths": 8}, "r²SCAN": {"forms": 1, "paths": 1}}, "forms": [{"form": "A", "C": {"neighbours_A": {"W": [1.93, 1.93, 2.2, 2.2, 2.2, 2.2]}, "next_atom_beyond_those_A": 3.55, "Voronoi_volume_A3": 9.3, "Bader_charge_e": -1.72}, "over_the_lowest_form_eV": {"r²SCAN": 0.0}}], "lowest_form_over_the_lowest_state_of_C_here_eV": {"r²SCAN": 0.0, "PBEsol": 0.0, "RPBE": 0.0}, "main_hops": [{"hop": 1, "between_forms": ["A", "A"], "atoms_that_move_A": [["C", 1.58]], "C_at_the_top": {"neighbours_A": {"W": [1.98, 1.98, 1.98, 1.99]}, "next_atom_beyond_those_A": 2.84, "Voronoi_volume_A3": 10.2, "Bader_charge_e": -1.51}, "top_over_its_two_ends_eV": {"r²SCAN": [1.61, 1.61]}, "top_over_the_lowest_form_eV": {"r²SCAN": 1.61}}], "lowest_route_in_any_direction": {"hops_in_a_repeat": 2, "repeat_A": 3.17, "highest_hop": 1, "migration_barrier_eV": {"r²SCAN": 1.61, "PBEsol": 1.56, "RPBE": 1.48}}}], "at_the_boundary": [{"defect": "C on a site", "searched": {"PET-MAD": {"starts": 21, "forms": 5}, "r²SCAN": {"forms": 3}}, "forms": [{"form": "A", "C": {"height_A": 0.85, "neighbours_A": {"W": [2.1, 2.16, 2.18, 2.2, 2.37, 2.41]}, "next_atom_beyond_those_A": 3.48, "Voronoi_volume_A3": 12.1, "from_the_nearest_W_site_A": 1.23, "Bader_charge_e": -1.59}, "host_atoms_well_off_their_sites": 1, "over_the_lowest_form_eV": {"r²SCAN": 0.0}}, {"form": "B", "C": {"height_A": 0.78, "neighbours_A": {"W": [2.07, 2.15, 2.22, 2.34, 2.4, 2.45]}, "next_atom_beyond_those_A": 3.52, "Voronoi_volume_A3": 13.1, "from_the_nearest_W_site_A": 1.24, "Bader_charge_e": -1.5}, "over_the_lowest_form_eV": {"r²SCAN": 0.03}}], "lowest_form_over_the_lowest_state_of_C_here_eV": {"r²SCAN": 2.7, "PBEsol": 2.59, "RPBE": 2.4}}, {"defect": "C as an interstitial", "searched": {"PET-MAD": {"starts": 84, "forms": 16, "paths": 152}, "r²SCAN": {"forms": 4, "paths": 5, "further_tops_looked_at": 2}}, "forms": [{"form": "A", "C": {"height_A": 0.0, "neighbours_A": {"W": [2.24, 2.24, 2.26, 2.26, 2.32, 2.32, 2.56, 2.57]}, "next_atom_beyond_those_A": 3.45, "Voronoi_volume_A3": 10.7, "Bader_charge_e": -1.6}, "over_the_lowest_form_eV": {"r²SCAN": 0.0}}, {"form": "B", "C": {"height_A": 0.0, "neighbours_A": {"W": [1.98, 1.98, 2.3, 2.3, 2.36, 2.36]}, "next_atom_beyond_those_A": 3.54, "Voronoi_volume_A3": 11.4, "Bader_charge_e": -1.57}, "over_the_lowest_form_eV": {"r²SCAN": 1.08}}, {"form": "C", "C": {"height_A": 0.9, "neighbours_A": {"W": [2.03, 2.05, 2.26, 2.31, 2.36, 2.37, 2.6]}, "next_atom_beyond_those_A": 3.01, "Voronoi_volume_A3": 10.6, "Bader_charge_e": -1.56}, "over_the_lowest_form_eV": {"r²SCAN": 1.45}}], "lowest_form_over_the_lowest_state_of_C_here_eV": {"r²SCAN": 0.0, "PBEsol": 0.0, "RPBE": 0.0}, "main_hops": [{"hop": 1, "between_forms": ["B", "A"], "atoms_that_move_A": [["C", 1.75]], "C_at_the_top": {"height_A": 0.0, "neighbours_A": {"W": [1.99, 1.99, 2.2, 2.2]}, "next_atom_beyond_those_A": 2.91, "Voronoi_volume_A3": 12.0, "Bader_charge_e": -1.41}, "top_over_its_two_ends_eV": {"r²SCAN": [0.42, 1.5]}, "top_over_the_lowest_form_eV": {"r²SCAN": 1.5}}, {"hop": 2, "between_forms": ["B", "C"], "atoms_that_move_A": [["C", 1.36]], "C_at_the_top": {"height_A": 0.58, "neighbours_A": {"W": [2.02, 2.02, 2.2, 2.23, 2.23]}, "next_atom_beyond_those_A": 2.79, "Voronoi_volume_A3": 11.2, "Bader_charge_e": -1.53}, "top_over_its_two_ends_eV": {"r²SCAN": [0.61, 0.24]}, "top_over_the_lowest_form_eV": {"r²SCAN": 1.69}}, {"hop": 3, "between_forms": ["A", "A"], "atoms_that_move_A": [["C", 3.17]], "C_at_the_top": {"height_A": 0.52, "neighbours_A": {"W": [1.97, 1.99, 2.06, 2.15]}, "next_atom_beyond_those_A": 2.78, "Voronoi_volume_A3": 12.1, "Bader_charge_e": -1.44}, "top_over_its_two_ends_eV": {"r²SCAN": [2.0, 2.0]}, "top_over_the_lowest_form_eV": {"r²SCAN": 2.0}}, {"hop": 4, "between_forms": ["A", "C"], "atoms_that_move_A": [["C", 2.85]], "C_at_the_top": {"height_A": 0.91, "neighbours_A": {"W": [2.01, 2.11, 2.12, 2.22, 2.23]}, "next_atom_beyond_those_A": 2.91, "Voronoi_volume_A3": 11.5, "Bader_charge_e": -1.48}, "top_over_its_two_ends_eV": {"r²SCAN": [2.06, 0.61]}, "top_over_the_lowest_form_eV": {"r²SCAN": 2.06}}], "lowest_route_along_[001]": {"hops_in_a_repeat": 1, "repeat_A": {"[001]": 3.17, "[1-30]": 0.0}, "highest_hop": 3, "migration_barrier_eV": {"r²SCAN": 2.0, "PBEsol": 2.0, "RPBE": 1.79}}, "lowest_route_along_[1-30]": {"hops_in_a_repeat": 3, "repeat_A": {"[001]": 1.58, "[1-30]": 5.01}, "highest_hop": 4, "migration_barrier_eV": {"r²SCAN": 2.06, "PBEsol": 2.0, "RPBE": 1.83}}}], "result": {"in the perfect crystal": {"carried_in_r²SCAN_by": "C as an interstitial", "activation_energy_eV": {"r²SCAN": 1.61, "PBEsol": 1.56, "RPBE": 1.48}}, "along [001]": {"carried_in_r²SCAN_by": "C as an interstitial", "activation_energy_eV": {"r²SCAN": 2.0, "PBEsol": 2.0, "RPBE": 1.79}}, "along [1-30]": {"carried_in_r²SCAN_by": "C as an interstitial", "activation_energy_eV": {"r²SCAN": 2.06, "PBEsol": 2.0, "RPBE": 1.83}}, "segregation_energy_eV_negative_if_bound": {"r²SCAN": -2.88, "PBEsol": -2.89, "RPBE": -2.59}, "easiest_top_over_the_lowest_state_in_the_perfect_crystal_eV": {"r²SCAN": -0.88, "PBEsol": -0.89, "RPBE": -0.8}, "easiest_direction_less_the_perfect_crystal_eV": {"r²SCAN": 0.39, "PBEsol": 0.44, "RPBE": 0.31}, "agreement": "The methods agree on the sign. In r²SCAN, PBEsol and RPBE the activation energy is higher along the boundary. They span 0.13 eV, or 30% of the largest.", "with_the_segregation_energy_counted": {"about": "That difference plus the segregation energy is the change in the activation energy of the flux of C, while it's dilute and in equilibrium with the perfect crystal. A strongly bound one soon fills its sites, and then gains less.", "easiest_direction_less_the_perfect_crystal_eV": {"r²SCAN": -2.49, "PBEsol": -2.46, "RPBE": -2.28}, "agreement": "The methods agree on the sign. In r²SCAN, PBEsol and RPBE that flux has a lower activation energy along the boundary. They span 0.21 eV, or 8% of the largest."}, "log10_rates": {"about": "The common logarithm of (kT/h) exp(−E/kT), per second, with that activation energy as E. The prefactor is assumed, and entropies and correlation are left out, so it may be off by a few powers of ten.", "at_100_C": {"easiest direction": {"r²SCAN": -14.1, "PBEsol": -14.1, "RPBE": -11.3, "spread": 2.8}, "perfect crystal": {"r²SCAN": -8.9, "PBEsol": -8.2, "RPBE": -7.1, "spread": 1.8}}, "at_400_C": {"easiest direction": {"r²SCAN": -1.8, "PBEsol": -1.8, "RPBE": -0.3, "spread": 1.5}, "perfect crystal": {"r²SCAN": 1.1, "PBEsol": 1.5, "RPBE": 2.1, "spread": 1.0}}}}, "structures": {"of": "C as an interstitial, at the boundary, relaxed in r²SCAN", "cell_A": [[7.9225, 5.0106, 0.0], [-7.9225, 5.0106, 0.0], [0.0, 0.0, 26.6772]], "boundary_at_z_A": 13.34, "symbols": "W W W W W W W W W W W W W W W W W W W W W W W W W W W W W W W W W W W W W W W W W W W W W W W W W W W W W W W W W W W W W W W W W W W W W W W W W W W W W W W W W W W W W W W W W W W W W W W W W W W W W W W W W W W W W W W W W W W W W W W W W W W W W W W W W W C", "lowest_form_A": [[-1.58, 9.49, 0.0], [-1.21, 6.52, 1.23], [-1.96, 6.52, 25.45], [1.58, 9.49, 0.0], [1.96, 6.52, 1.23], [1.21, 6.52, 25.45], [3.17, 4.48, 0.0], [3.54, 1.51, 1.23], [2.8, 1.51, 25.45], [4.75, 9.49, 0.0], [5.13, 6.52, 1.23], [4.38, 6.52, 25.45], [7.92, 9.49, 0.0], [8.3, 6.52, 1.23], [7.55, 6.52, 25.45], [-2.88, 8.52, 2.14], [-2.87, 5.5, 3.16], [-1.3, 7.52, 4.17], [-2.89, 9.52, 5.16], [-2.89, 6.51, 6.16], [-1.31, 8.52, 7.17], [-4.49, 5.5, 8.16], [-2.91, 7.5, 9.16], [-1.33, 9.51, 10.18], [-1.34, 6.5, 11.2], [-2.93, 8.49, 12.1], [-3.16, 5.58, 13.35], [-3.47, 8.52, 14.6], [-1.83, 6.49, 15.51], [-1.84, 9.54, 16.52], [-3.43, 7.51, 17.53], [-1.86, 5.5, 18.51], [-1.86, 8.52, 19.51], [-3.45, 6.51, 20.52], [-0.28, 9.52, 21.52], [-1.88, 7.52, 22.51], [-3.46, 5.5, 23.52], [-3.46, 8.52, 24.53], [0.29, 8.52, 2.14], [0.29, 5.5, 3.16], [1.87, 7.52, 4.17], [0.28, 9.52, 5.16], [0.28, 6.51, 6.16], [1.86, 8.52, 7.17], [-1.32, 5.51, 8.17], [0.26, 7.5, 9.16], [1.84, 9.52, 10.17], [1.84, 6.5, 11.18], [0.32, 8.5, 12.1], [0.01, 5.51, 13.34], [-0.33, 8.51, 14.58], [1.32, 6.5, 15.48], [1.32, 9.52, 16.5], [-0.26, 7.5, 17.53], [1.31, 5.51, 18.51], [1.31, 8.52, 19.51], [-0.28, 6.51, 20.52], [2.89, 9.52, 21.52], [1.29, 7.52, 22.5], [-0.3, 5.5, 23.52], [-0.29, 8.52, 24.53], [1.88, 3.51, 2.14], [1.88, 0.49, 3.16], [3.46, 2.51, 4.17], [1.87, 4.51, 5.16], [1.86, 1.5, 6.16], [3.44, 3.5, 7.17], [0.27, 0.49, 8.17], [1.84, 2.5, 9.15], [3.42, 4.52, 10.16], [3.4, 1.47, 11.14], [1.88, 3.51, 12.08], [1.58, 0.57, 13.32], [1.34, 3.48, 14.57], [2.93, 1.47, 15.53], [2.91, 4.52, 16.52], [1.32, 2.49, 17.52], [2.9, 0.49, 18.51], [2.89, 3.5, 19.51], [1.3, 1.5, 20.52], [4.47, 4.51, 21.52], [2.88, 2.51, 22.5], [1.29, 0.49, 23.52], [1.29, 3.51, 24.53], [3.46, 8.52, 2.14], [3.46, 5.5, 3.16], [5.04, 7.52, 4.17], [3.45, 9.52, 5.16], [3.45, 6.51, 6.16], [5.03, 8.52, 7.17], [1.85, 5.51, 8.16], [3.44, 7.5, 9.16], [5.02, 9.52, 10.17], [5.01, 6.49, 11.2], [3.5, 8.51, 12.1], [3.17, 5.62, 13.34], [2.84, 8.51, 14.58], [4.5, 6.5, 15.5], [4.49, 9.52, 16.5], [2.9, 7.5, 17.52], [4.49, 5.51, 18.52], [4.48, 8.52, 19.5], [2.89, 6.51, 20.52], [6.05, 9.52, 21.52], [4.46, 7.52, 22.5], [2.87, 5.5, 23.52], [2.88, 8.52, 24.53], [6.63, 8.52, 2.15], [6.63, 5.5, 3.16], [8.21, 7.52, 4.17], [6.62, 9.52, 5.16], [6.62, 6.51, 6.16], [8.2, 8.51, 7.16], [5.03, 5.5, 8.17], [6.6, 7.5, 9.15], [8.18, 9.53, 10.15], [8.17, 6.49, 11.16], [6.67, 8.5, 12.09], [6.33, 5.51, 13.34], [6.02, 8.5, 14.58], [7.68, 6.5, 15.47], [7.66, 9.52, 16.5], [6.07, 7.5, 17.52], [7.66, 5.51, 18.51], [7.64, 8.52, 19.51], [6.06, 6.51, 20.52], [9.22, 9.52, 21.52], [7.63, 7.52, 22.51], [6.04, 5.5, 23.52], [6.04, 8.52, 24.53], [-4.75, 7.18, 13.34]], "top_of_the_easiest_route_A": [[-1.58, 9.49, 0.0], [-1.21, 6.52, 1.23], [-1.96, 6.52, 25.45], [1.58, 9.49, 0.0], [1.96, 6.52, 1.23], [1.21, 6.52, 25.45], [3.17, 4.48, 0.0], [3.54, 1.51, 1.23], [2.8, 1.51, 25.45], [4.75, 9.49, 0.0], [5.13, 6.52, 1.23], [4.38, 6.52, 25.45], [7.92, 9.49, 0.0], [8.3, 6.52, 1.23], [7.55, 6.52, 25.45], [-2.88, 8.52, 2.14], [-2.88, 5.49, 3.16], [-1.3, 7.5, 4.17], [-2.89, 9.49, 5.15], [-2.89, 6.48, 6.15], [-1.31, 8.48, 7.16], [-4.49, 5.46, 8.15], [-2.91, 7.46, 9.14], [-1.33, 9.48, 10.18], [-1.33, 6.45, 11.15], [-2.92, 8.39, 12.1], [-3.12, 5.37, 13.14], [-3.46, 8.82, 14.71], [-1.84, 6.51, 15.57], [-1.82, 9.6, 16.58], [-3.44, 7.56, 17.53], [-1.85, 5.54, 18.53], [-1.86, 8.55, 19.52], [-3.45, 6.54, 20.53], [-0.28, 9.54, 21.52], [-1.88, 7.54, 22.51], [-3.46, 5.51, 23.52], [-3.46, 8.53, 24.54], [0.29, 8.52, 2.14], [0.29, 5.48, 3.16], [1.87, 7.5, 4.17], [0.28, 9.49, 5.15], [0.28, 6.48, 6.15], [1.86, 8.48, 7.16], [-1.32, 5.47, 8.15], [0.26, 7.46, 9.14], [1.83, 9.47, 10.14], [1.82, 6.45, 11.14], [0.31, 8.46, 12.1], [0.02, 5.49, 13.33], [-0.33, 8.55, 14.58], [1.3, 6.55, 15.48], [1.33, 9.57, 16.5], [-0.26, 7.55, 17.55], [1.3, 5.55, 18.53], [1.31, 8.55, 19.52], [-0.28, 6.54, 20.54], [2.89, 9.54, 21.52], [1.29, 7.54, 22.51], [-0.3, 5.51, 23.52], [-0.29, 8.53, 24.54], [1.88, 3.51, 2.14], [1.88, 0.48, 3.15], [3.46, 2.49, 4.17], [1.86, 4.49, 5.15], [1.86, 1.47, 6.14], [3.44, 3.47, 7.16], [0.26, 0.46, 8.15], [1.84, 2.45, 9.13], [3.43, 4.47, 10.15], [3.39, 1.42, 11.12], [1.9, 3.46, 12.08], [1.58, 0.51, 13.32], [1.29, 3.54, 14.58], [2.95, 1.55, 15.44], [2.87, 4.59, 16.58], [1.33, 2.52, 17.52], [2.91, 0.54, 18.5], [2.89, 3.54, 19.53], [1.31, 1.53, 20.53], [4.47, 4.53, 21.53], [2.88, 2.53, 22.51], [1.29, 0.5, 23.52], [1.29, 3.52, 24.54], [3.46, 8.52, 2.14], [3.46, 5.48, 3.15], [5.04, 7.5, 4.16], [3.45, 9.49, 5.15], [3.45, 6.48, 6.14], [5.03, 8.48, 7.15], [1.85, 5.47, 8.15], [3.43, 7.46, 9.13], [5.01, 9.46, 10.14], [5.0, 6.44, 11.16], [3.42, 8.38, 12.04], [3.14, 5.56, 13.29], [2.86, 8.54, 14.56], [4.49, 6.58, 15.52], [4.49, 9.57, 16.51], [2.9, 7.55, 17.53], [4.49, 5.56, 18.54], [4.48, 8.55, 19.51], [2.89, 6.54, 20.53], [6.06, 9.54, 21.52], [4.46, 7.54, 22.51], [2.87, 5.51, 23.52], [2.88, 8.53, 24.54], [6.63, 8.52, 2.14], [6.63, 5.48, 3.16], [8.21, 7.5, 4.17], [6.62, 9.49, 5.15], [6.62, 6.48, 6.15], [8.2, 8.48, 7.16], [5.02, 5.46, 8.15], [6.6, 7.46, 9.14], [8.18, 9.47, 10.15], [8.18, 6.45, 11.17], [6.66, 8.44, 12.09], [6.34, 5.57, 13.34], [6.07, 8.51, 14.61], [7.69, 6.53, 15.48], [7.67, 9.54, 16.53], [6.08, 7.54, 17.54], [7.67, 5.55, 18.53], [7.65, 8.55, 19.52], [6.06, 6.54, 20.54], [9.22, 9.54, 21.52], [7.63, 7.54, 22.51], [6.04, 5.51, 23.52], [6.05, 8.53, 24.54], [-2.77, 7.17, 13.86]]}, "run_times": ["search for forms and paths on the learned potential PET-MAD, 11 runs (128 to 131 atoms): 2 to 296 s each on 8 vCPUs (AMD EPYC, Intel Xeon).", "search for forms and paths on the learned potential PET-MAD (131 atoms): 1,212 s on 16 vCPUs (AMD EPYC).", "force constants on the learned potential PET-MAD, from which DFT's optimiser starts, 7 runs (130 to 131 atoms): 27 to 59 s each on 8 vCPUs (AMD EPYC, Intel Xeon).", "r²SCAN relaxations of forms, paths and saddles in the DFT code, 8 runs (130 to 131 atoms): 11 to 85 s each on one H100.", "r²SCAN single point, with a search for lower electronic states, in the DFT code, 11 runs (129 to 131 atoms): 33 to 47 s each on one H100.", "PBEsol stresses of the perfect crystal, for its lattice, in the DFT code (1 atoms): 4 s on 16 vCPUs (AMD EPYC).", "PBEsol single point, with a search for lower electronic states, in the DFT code, 6 runs (130 to 131 atoms): 22 to 24 s each on one H100.", "RPBE stresses of the perfect crystal, for its lattice, in the DFT code (1 atoms): 5 s on 16 vCPUs (AMD EPYC).", "RPBE single point, with a search for lower electronic states, in the DFT code, 6 runs (130 to 131 atoms): 22 to 29 s each on one H100.", "r²SCAN relaxations of forms, paths and saddles in the DFT code, 3 runs (128 to 129 atoms): 178 to 253 s each on 8 vCPUs (AMD EPYC).", "r²SCAN single point, with a search for lower electronic states, in the DFT code, 2 runs (128 atoms): 259 to 277 s each on 16 vCPUs (AMD EPYC).", "PBEsol single point, with a search for lower electronic states, in the DFT code, 3 runs (128 to 129 atoms): 14 to 18 s each on one H200.", "RPBE single point, with a search for lower electronic states, in the DFT code, 3 runs (128 to 129 atoms): 14 to 17 s each on one H200.", "r²SCAN single point, with a search for lower electronic states, in the DFT code (129 atoms): 34 s on one H200.", "PBEsol single point, with a search for lower electronic states, in the DFT code (128 atoms): 101 s on 16 vCPUs (AMD EPYC).", "RPBE single point, with a search for lower electronic states, in the DFT code (128 atoms): 89 s on 16 vCPUs (AMD EPYC)."]}